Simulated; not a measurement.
{"series": "Adsorption of the C2 hydrocarbons on Ru(0001), with a quarter layer of O in hcp hollows (2×2)", "what_changes": "the order of the C–C bond", "about": "These values are gathered from the members' own records, and the series may have further members that aren't given here. A pair of members is compared in the methods that have both. The methods disagree on it if two put it in opposite orders, each by more than any stated margin, and it's otherwise too close to tell if one is within that margin. Signs are counted likewise. A percentage is null where the mean size is within the margin. Agreement between methods doesn't show that they're right.", "quantities": [{"quantity": "adsorption energy, in eV", "methods_and_checks": ["Plane-wave PAW DFT, with one adsorbate in a periodic slab's cell. A learned potential proposed the poses, r²SCAN+rVV10 relaxed the best, and the other functionals took its lowest structure, which they relaxed again on metals and left as it was elsewhere, so another form may be lower in them. Each value is for the lowest structure found in which the adsorbate stays whole, counted from the clean slab and the free adsorbate, and is negative for binding. A member that reacted in every start, or in effect in its lowest structure, is missing. Reactions weren't searched for and no barrier was calculated, so a member with no remark on a lower product may be only metastable too. Members can also differ in their cell, as each one's coverage shows, and unlike surfaces in their slab's thickness and in how fully they're ended."], "members": [{"member": "C2H6", "note": "1.0 per nm²; H bonded to the surface's Ru at 2.01 Å; its class is unchecked against measurements", "r²SCAN+rVV10": -0.53, "rev-vdW-DF2": -0.41, "vdW-DF2": -0.31, "RPBE": -0.02}, {"member": "C2H4", "note": "1.0 per nm²; C bonded to the surface's Ru at 2.27 Å; its class is unchecked against measurements", "r²SCAN+rVV10": -1.33, "rev-vdW-DF2": -1.15, "vdW-DF2": -0.6, "RPBE": -0.31}, {"member": "C2H2", "note": "1.0 per nm²; C bonded to the surface's Ru at 2.04 Å; its class is unchecked against measurements", "r²SCAN+rVV10": -2.81, "rev-vdW-DF2": -2.62, "vdW-DF2": -1.44, "RPBE": -1.87}], "agreement": {"margin": 0.05, "all methods": {"on_each_member's_sign": {"agree": 2, "disagree": 0, "too_close_to_tell": 1}, "on_each_pair's_order": {"agree": 3, "disagree": 0}}, "rev-vdW-DF2 against r²SCAN+rVV10": {"on_each_member's_sign": {"agree": 3, "disagree": 0}, "on_each_pair's_order": {"agree": 3, "disagree": 0}, "mean_difference": 0.163, "mean_absolute_difference_as_percent_of_the_mean_size": 10.5, "mean_absolute_difference_in_changes_between_members_as_percent_of_their_mean_size": 3.1}, "vdW-DF2 against r²SCAN+rVV10": {"on_each_member's_sign": {"agree": 3, "disagree": 0}, "on_each_pair's_order": {"agree": 3, "disagree": 0}, "mean_difference": 0.773, "mean_absolute_difference_as_percent_of_the_mean_size": 49.7, "mean_absolute_difference_in_changes_between_members_as_percent_of_their_mean_size": 50.4}, "RPBE against r²SCAN+rVV10": {"on_each_member's_sign": {"agree": 2, "disagree": 0, "too_close_to_tell": 1}, "on_each_pair's_order": {"agree": 3, "disagree": 0}, "mean_difference": 0.823, "mean_absolute_difference_as_percent_of_the_mean_size": 52.9, "mean_absolute_difference_in_changes_between_members_as_percent_of_their_mean_size": 22.4}}}]}